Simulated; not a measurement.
{"subject": "Diffusion of Th along the coincidence interface of Ir(111) with Si-terminated 3C-SiC(111)", "series": ["Solutes and the host's own atoms diffusing along the coincidence interface of Ir(111) with Si-terminated 3C-SiC(111), in which the moving element changes", "Diffusion of Th along interfaces of Ir (fcc), in which the liner or cap changes"], "method": "Plane-wave PAW r²SCAN, at a cutoff of 570 eV, with no spin–orbit coupling, zero-point energy, tunnelling or entropy. The periodic cell has 144 sites and one defect, 9.4 Å from its images. Its size is fixed, as are the atoms at its second interface, 13.2 Å away through the Ir and 10.3 Å on the other side. The perfect crystal's cell has 108 sites, and meshes that are about as dense. A learned potential proposed the defect's forms and the hops between them, some of several atoms at once, from 4.5 Å into the Ir, where heights are negative, to 1.0 Å beyond the interface. The guest wasn't tried on the sites of the SiC or inside that, where it may lie lower. An optimiser of ours then relaxed on r²SCAN's forces the forms that might be lowest, and the forms and saddles of the lowest routes, aiming at 0.03 eV/Å, on 6 k-points and with a Gaussian smearing of 0.25 eV. Those runs had no spin. Hops in which atoms pass from site to site in a ring round the cell were left out. Each relaxed hop was traced from end to end, in steps that move no atom by more than about 1 Å, so a short one may have no points but its ends and its top. No frequencies were calculated. Each energy is a single point on 31 k-points, with a search for lower electronic states, extrapolated from a smearing of 0.15 eV. There the program solves a few k-points and interpolates to the rest, and the search's trials take a coarser mesh. The other methods are such single points on r²SCAN's deciding structures, on 31 k-points, scaled to their own volume of Ir: PBEsol (390 eV, lengths × 0.9959) and RPBE (390 eV, lengths × 1.011). Lengths, charges and moments are r²SCAN's. A route is a chain of hops that carries Th on without end, at least partly along the named direction, and its migration barrier is its highest point over that defect's lowest form. A guest and its vacancy or extra atom travel together, within about half the cell's width, so routes on which they part are left out. Each activation energy counts from the lowest state in its own cell, so where the interface binds the mover it can have a higher one than the crystal and still carry more. An activation energy adds the cost of forming that defect from the lowest state of Th in the same cell, with the host's atoms taken from or given to the perfect crystal.", "known_errors": "In random cases without a gap, a second search, twice as hard and on another potential, changed the easiest direction's value by 0.03 eV on average (2% of the mean value), and by over 0.1 eV in 4 of 32, and the other direction's by 0.02 eV on average (1% of the mean value), and by over 0.1 eV in 3 of 32. In tests, mostly of metals' grain boundaries, a new search in a cell of about twice the area changed the easiest direction's value by 0.15 eV on average (8% of the mean value), and by over 0.1 eV in 7 of 12, and the other direction's by 0.13 eV on average (6% of the mean value), and by over 0.1 eV in 3 of 11. One ordered boundary or interface at 0 K isn't a real one, which is more disordered and has many routes.", "lab_check": "This sort missed its lab check, of activation energies along wires' interfaces. Differences between liners or caps were off by 0.39 eV, or 128% of their measured size. Real liners and caps are often amorphous, and ours are crystals.", "clean_interface": {"method": "r²SCAN", "surface_cells_of_wire_and_partner": [4, 3], "angle_between_their_shortest_lattice_vectors_deg": 30.0, "wire_strain_percent": 0, "partner_principal_strains_percent": [1.9, 1.9], "wire_thickness_A": 13.2, "partner_thickness_A": 10.3, "wire_atoms_in_a_full_layer": 12, "wire_atoms_added_at_the_interface": 0, "wires_outer_layers": [{"atoms": 12, "spacing_from_the_partners_first_layer_A": 2.29}], "pairs_across_the_interface": {"Ir-C": {"shortest_A": 2.82}, "Ir-Si": {"shortest_A": 2.41, "within_3.02_A": {"pairs_per_nm2": 23.4, "mean_A": 2.69}}}, "work_of_separation_J_m2": 4.42, "work_of_parting_one_layer_within_the_wire_J_m2": 4.22, "found_by": "learned potentials' searches over translations and the number of the wire's atoms, with the lowest forms relaxed in r²SCAN. The orientation and termination were chosen, and the interface was kept sharp."}, "in_the_perfect_crystal": [{"defect": "Th on a site", "searched": {"PET-MAD": {"starts": 5, "forms": 1}, "r²SCAN": {"forms": 1}}, "forms": [{"form": "A", "Th": {"neighbours_A": {"Ir": [2.81, 2.81, 2.81, 2.81, 2.81, 2.81, 2.81, 2.81, 2.81, 2.81, 2.81, 2.81]}, "next_atom_beyond_those_A": 3.84, "Voronoi_volume_A3": 15.7, "from_the_nearest_Ir_site_A": 0.0, "Bader_charge_e": 1.69}, "over_the_lowest_form_eV": {"r²SCAN": 0.0}}], "lowest_form_over_the_lowest_state_of_Th_here_eV": {"r²SCAN": 0.0, "PBEsol": 0.0, "RPBE": 0.0}}, {"defect": "Th in place of Ir, with one Ir vacancy", "searched": {"PET-MAD": {"starts": 20, "forms": 4, "paths": 8}, "r²SCAN": {"forms": 2, "paths": 2}}, "forms": [{"form": "A", "Th": {"neighbours_A": {"Ir": [2.68, 2.68, 2.69, 2.69, 2.84, 2.85, 3.01, 3.01, 3.01, 3.01, 3.19, 3.48, 3.48]}, "next_atom_beyond_those_A": 3.87, "Voronoi_volume_A3": 18.1, "from_the_nearest_Ir_site_A": 0.49, "Bader_charge_e": 1.76}, "emptiest_Ir_site_before_it_was_emptied": {"neighbours_A": {"Ir": [2.72, 2.72, 2.72, 2.72, 2.72, 2.72, 2.72, 2.72, 2.72, 2.72, 2.72, 2.72]}, "next_atom_beyond_those_A": 3.84, "Voronoi_volume_A3": 14.2}, "nearest_atom_to_that_site_now_A": 2.23, "Th_to_that_A": 2.23, "over_the_lowest_form_eV": {"r²SCAN": 0.0}}, {"form": "B", "Th": {"neighbours_A": {"Ir": [2.81, 2.81, 2.81, 2.81, 2.81, 2.82, 2.82, 2.82, 2.82, 2.82, 2.83, 2.83]}, "next_atom_beyond_those_A": 3.82, "Voronoi_volume_A3": 15.8, "from_the_nearest_Ir_site_A": 0.03, "Bader_charge_e": 1.68}, "emptiest_Ir_site_before_it_was_emptied": {"neighbours_A": {"Ir": [2.72, 2.72, 2.72, 2.72, 2.72, 2.72, 2.72, 2.72, 2.72, 2.72, 2.72, 2.72]}, "next_atom_beyond_those_A": 3.84, "Voronoi_volume_A3": 14.2}, "nearest_atom_to_that_site_now_A": 2.6, "Th_to_that_A": 4.68, "over_the_lowest_form_eV": {"r²SCAN": 1.18}}], "lowest_form_over_the_lowest_state_of_Th_here_eV": {"r²SCAN": 0.45, "PBEsol": 0.73, "RPBE": 0.51}, "main_hops": [{"hop": 1, "between_forms": ["A", "A"], "atoms_that_move_A": [["Th", 1.74]], "Th_at_the_top": {"neighbours_A": {"Ir": [2.58, 2.58, 2.58, 2.58]}, "next_atom_beyond_those_A": 3.07, "Voronoi_volume_A3": 19.2, "Bader_charge_e": 1.76}, "top_over_its_two_ends_eV": {"r²SCAN": [0.26, 0.26]}, "top_over_the_lowest_form_eV": {"r²SCAN": 0.26}}, {"hop": 2, "between_forms": ["A", "B"], "atoms_that_move_A": [["Ir", 2.57]], "Ir_at_the_top": {"neighbours_A": {"Ir": [2.47, 2.48, 2.52, 2.53, 2.87, 2.9, 2.99, 3.06], "Th": [3.1]}, "next_atom_beyond_those_A": 3.52, "Voronoi_volume_A3": 17.7, "Bader_charge_e": -0.05}, "top_over_its_two_ends_eV": {"r²SCAN": [2.54, 1.36]}, "top_over_the_lowest_form_eV": {"r²SCAN": 2.54}}], "lowest_route_in_any_direction": {"hops_in_a_repeat": 7, "repeat_A": 2.72, "highest_hop": 2, "migration_barrier_eV": {"r²SCAN": 2.54, "PBEsol": 2.65, "RPBE": 2.35}}}, {"defect": "Th as an interstitial, or on a site beside an interstitial Ir atom", "not_calculated": "The learned potential put this defect's forms, and any routes that it found, over 1 eV above another's."}], "at_the_interface": [{"defect": "Th on a site", "searched": {"PET-MAD": {"starts": 20, "forms": 4}, "r²SCAN": {"forms": 1}}, "forms": [{"form": "A", "Th": {"height_A": -0.91, "neighbours_A": {"C": [2.58], "Ir": [2.76, 2.76, 2.76, 2.86, 2.86, 2.86, 2.95, 2.95, 2.96], "Si": [2.92, 2.93, 2.93]}, "next_atom_beyond_those_A": 3.98, "Voronoi_volume_A3": 16.2, "from_the_nearest_Ir_site_A": 0.25, "Bader_charge_e": 1.73}, "over_the_lowest_form_eV": {"r²SCAN": 0.0}}], "lowest_form_over_the_lowest_state_of_Th_here_eV": {"r²SCAN": 0.0, "PBEsol": 0.0, "RPBE": 0.0}}, {"defect": "Th in place of Ir, with one Ir vacancy", "searched": {"PET-MAD": {"starts": 96, "forms": 63, "paths": 301}, "r²SCAN": {"forms": 20, "paths": 19, "further_tops_looked_at": 9}}, "forms": [{"form": "A", "Th": {"height_A": -0.93, "neighbours_A": {"C": [2.59], "Ir": [2.76, 2.77, 2.77, 2.93, 2.94, 2.94, 2.97, 2.97, 2.97], "Si": [2.94, 2.94, 2.94]}, "next_atom_beyond_those_A": 3.96, "Voronoi_volume_A3": 16.7, "from_the_nearest_Ir_site_A": 0.22, "Bader_charge_e": 1.8}, "emptiest_Ir_site_before_it_was_emptied": {"height_A": -1.15, "neighbours_A": {"Ir": [2.67, 2.67, 2.67, 2.7, 2.7, 2.7, 2.77, 2.77, 2.77], "C": [2.82], "Si": [2.97, 2.97, 2.97]}, "next_atom_beyond_those_A": 3.84, "Voronoi_volume_A3": 14.8}, "nearest_atom_to_that_site_now_A": 2.47, "Th_to_that_A": 5.44, "over_the_lowest_form_eV": {"r²SCAN": 0.0}}, {"form": "B", "Th": {"height_A": -3.18, "neighbours_A": {"Ir": [2.66, 2.68, 2.69, 2.8, 2.82, 2.94, 2.95, 3.01, 3.02, 3.14, 3.19, 3.3]}, "next_atom_beyond_those_A": 3.58, "Voronoi_volume_A3": 18.3, "from_the_nearest_Ir_site_A": 0.52, "Bader_charge_e": 1.79}, "emptiest_Ir_site_before_it_was_emptied": {"height_A": -3.35, "neighbours_A": {"Ir": [2.69, 2.7, 2.7, 2.7, 2.7, 2.71, 2.71, 2.72, 2.73, 2.73, 2.73, 2.74]}, "next_atom_beyond_those_A": 3.8, "Voronoi_volume_A3": 14.2}, "nearest_atom_to_that_site_now_A": 2.25, "Th_to_that_A": 2.25, "over_the_lowest_form_eV": {"r²SCAN": 1.1}}, {"form": "C", "Th": {"height_A": -3.2, "neighbours_A": {"Ir": [2.68, 2.69, 2.7, 2.8, 2.8, 2.94, 2.94, 2.98, 2.98, 3.09, 3.14]}, "next_atom_beyond_those_A": 3.37, "Voronoi_volume_A3": 18.2, "from_the_nearest_Ir_site_A": 0.46, "Bader_charge_e": 1.77}, "emptiest_Ir_site_before_it_was_emptied": {"height_A": -3.35, "neighbours_A": {"Ir": [2.69, 2.7, 2.7, 2.7, 2.7, 2.71, 2.71, 2.72, 2.73, 2.73, 2.73, 2.74]}, "next_atom_beyond_those_A": 3.8, "Voronoi_volume_A3": 14.2}, "nearest_atom_to_that_site_now_A": 2.29, "Th_to_that_A": 2.29, "over_the_lowest_form_eV": {"r²SCAN": 1.15}}, {"form": "D", "Th": {"height_A": -3.2, "neighbours_A": {"Ir": [2.68, 2.68, 2.7, 2.79, 2.87, 2.91, 2.92, 2.94, 2.98, 3.07, 3.13]}, "next_atom_beyond_those_A": 3.38, "Voronoi_volume_A3": 18.1, "from_the_nearest_Ir_site_A": 0.43, "Bader_charge_e": 1.78}, "emptiest_Ir_site_before_it_was_emptied": {"height_A": -3.37, "neighbours_A": {"Ir": [2.71, 2.71, 2.71, 2.71, 2.71, 2.71, 2.72, 2.72, 2.72, 2.73, 2.73, 2.73]}, "next_atom_beyond_those_A": 3.82, "Voronoi_volume_A3": 14.2}, "nearest_atom_to_that_site_now_A": 2.31, "Th_to_that_A": 2.31, "over_the_lowest_form_eV": {"r²SCAN": 1.17}}, {"form": "E", "Th": {"height_A": -3.16, "neighbours_A": {"Ir": [2.78, 2.78, 2.78, 2.82, 2.82, 2.82, 2.89, 2.89, 2.89, 2.94, 2.94, 2.94]}, "next_atom_beyond_those_A": 3.68, "Voronoi_volume_A3": 16.5, "from_the_nearest_Ir_site_A": 0.2, "Bader_charge_e": 1.75}, "emptiest_Ir_site_before_it_was_emptied": {"height_A": -3.37, "neighbours_A": {"Ir": [2.71, 2.71, 2.71, 2.71, 2.71, 2.71, 2.72, 2.72, 2.72, 2.73, 2.73, 2.73]}, "next_atom_beyond_those_A": 3.82, "Voronoi_volume_A3": 14.2}, "nearest_atom_to_that_site_now_A": 2.55, "Th_to_that_A": 5.44, "over_the_lowest_form_eV": {"r²SCAN": 1.4}}], "lowest_form_over_the_lowest_state_of_Th_here_eV": {"r²SCAN": 0.33, "PBEsol": 0.68, "RPBE": 0.36}, "main_hops": [{"hop": 1, "between_forms": ["D", "C"], "atoms_that_move_A": [["Th", 1.88]], "Th_at_the_top": {"height_A": -3.19, "neighbours_A": {"Ir": [2.56, 2.58, 2.6, 2.69]}, "next_atom_beyond_those_A": 2.99, "Voronoi_volume_A3": 19.4, "Bader_charge_e": 1.81}, "top_over_its_two_ends_eV": {"r²SCAN": [0.34, 0.36]}, "top_over_the_lowest_form_eV": {"r²SCAN": 1.51}}, {"hop": 2, "between_forms": ["D", "one that isn't listed"], "atoms_that_move_A": [["Ir", 2.48]], "Ir_at_the_top": {"height_A": -3.29, "neighbours_A": {"Ir": [2.46, 2.49, 2.52, 2.52, 2.68, 2.9, 2.91, 2.99]}, "next_atom_beyond_those_A": 3.52, "Voronoi_volume_A3": 17.5, "Bader_charge_e": 0.05}, "top_over_the_lowest_form_eV": {"r²SCAN": 3.22}}, {"hop": 3, "between_forms": ["C", "one that isn't listed"], "atoms_that_move_A": [["Ir", 2.48]], "Ir_at_the_top": {"height_A": -3.26, "neighbours_A": {"Ir": [2.47, 2.48, 2.52, 2.53, 2.74, 2.8, 2.99, 3.03]}, "next_atom_beyond_those_A": 3.46, "Voronoi_volume_A3": 17.5, "Bader_charge_e": 0.06}, "top_over_the_lowest_form_eV": {"r²SCAN": 3.23}}, {"hop": 4, "between_forms": ["one that isn't listed", "one that isn't listed"], "atoms_that_move_A": [["Ir", 2.6]], "Ir_at_the_top": {"height_A": -3.26, "neighbours_A": {"Ir": [2.47, 2.5, 2.53, 2.54, 2.73, 2.88, 2.99], "Th": [2.96]}, "next_atom_beyond_those_A": 3.2, "Voronoi_volume_A3": 17.4, "Bader_charge_e": -0.07}, "top_over_the_lowest_form_eV": {"r²SCAN": 3.25}}, {"hop": 5, "between_forms": ["B", "E"], "atoms_that_move_A": [["Ir", 2.49]], "Ir_at_the_top": {"height_A": -3.35, "neighbours_A": {"Ir": [2.47, 2.49, 2.5, 2.56, 2.77, 2.84, 2.87, 2.93]}, "next_atom_beyond_those_A": 3.55, "Voronoi_volume_A3": 17.4, "Bader_charge_e": 0.01}, "top_over_its_two_ends_eV": {"r²SCAN": [2.18, 1.89]}, "top_over_the_lowest_form_eV": {"r²SCAN": 3.29}}], "lowest_route_along_[-101]": {"hops_in_a_repeat": 32, "repeat_A": {"[-101]": 2.72, "[1-21]": 4.71}, "highest_hop": 5, "migration_barrier_eV": {"r²SCAN": 3.29, "PBEsol": 3.57, "RPBE": 3.15}}, "lowest_route_along_[1-21]": {"hops_in_a_repeat": 32, "repeat_A": {"[-101]": 2.72, "[1-21]": 4.71}, "highest_hop": 5, "migration_barrier_eV": {"r²SCAN": 3.29, "PBEsol": 3.57, "RPBE": 3.15}}}, {"defect": "Th as an interstitial, or on a site beside an interstitial Ir atom", "not_calculated": "The learned potential put this defect's forms, and any routes that it found, over 1 eV above another's."}], "result": {"in the perfect crystal": {"carried_in_r²SCAN_by": "Th in place of Ir, with one Ir vacancy", "activation_energy_eV": {"r²SCAN": 3.0, "PBEsol": 3.38, "RPBE": 2.86}}, "along [-101]": {"carried_in_r²SCAN_by": "Th in place of Ir, with one Ir vacancy", "activation_energy_eV": {"r²SCAN": 3.62, "PBEsol": 4.25, "RPBE": 3.51}}, "along [1-21]": {"carried_in_r²SCAN_by": "Th in place of Ir, with one Ir vacancy", "activation_energy_eV": {"r²SCAN": 3.62, "PBEsol": 4.25, "RPBE": 3.51}}, "segregation_energy_eV_negative_if_bound": {"r²SCAN": -1.76, "PBEsol": -1.79, "RPBE": -1.65}, "easiest_top_over_the_lowest_state_in_the_perfect_crystal_eV": {"r²SCAN": 1.86, "PBEsol": 2.46, "RPBE": 1.86}, "easiest_direction_less_the_perfect_crystal_eV": {"r²SCAN": 0.62, "PBEsol": 0.87, "RPBE": 0.65}, "agreement": "The methods agree on the sign. In r²SCAN, PBEsol and RPBE the activation energy is higher along the interface. They span 0.25 eV, or 29% of the largest.", "with_the_segregation_energy_counted": {"about": "That difference plus the segregation energy is the change in the activation energy of the flux of Th, while it's dilute and in equilibrium with the perfect crystal. A strongly bound one soon fills its sites, and then gains less.", "easiest_direction_less_the_perfect_crystal_eV": {"r²SCAN": -1.13, "PBEsol": -0.92, "RPBE": -1.0}, "agreement": "The methods agree on the sign. In r²SCAN, PBEsol and RPBE that flux has a lower activation energy along the interface. They span 0.21 eV, or 19% of the largest."}, "log10_rates": {"about": "The common logarithm of (kT/h) exp(−E/kT), per second, with that activation energy as E. The prefactor is assumed, and entropies and correlation are left out, so it may be off by a few powers of ten.", "at_100_C": {"easiest direction": {"r²SCAN": -36.0, "PBEsol": -44.5, "RPBE": -34.5, "spread": 10.0}, "perfect crystal": {"r²SCAN": -27.6, "PBEsol": -32.8, "RPBE": -25.7, "spread": 7.1}}, "at_400_C": {"easiest direction": {"r²SCAN": -14.0, "PBEsol": -18.7, "RPBE": -13.1, "spread": 5.6}, "perfect crystal": {"r²SCAN": -9.3, "PBEsol": -12.2, "RPBE": -8.3, "spread": 3.9}}}}, "structures": {"of": "Th in place of Ir, with one Ir vacancy, at the interface, relaxed in r²SCAN", "cell_A": [[8.1561, 4.7089, 0.0], [-8.1561, 4.7089, 0.0], [0.0, 0.0, 23.4848]], "interface_at_z_A": 11.74, "symbols": "Si Si Si C C C Si Si Si C C C Si Si Si C C C Ir Ir Ir Ir Ir Ir Ir Ir Ir Ir Ir Ir Si Si Si C C C Si Si Si C C C Si Si Si C C C Si Si Si C C C Si Si Si C C C Si Si Si C C C Si Si Si C C C Si Si Si C C C Si Si Si C C C Ir Ir Ir Ir Ir Ir Ir Ir Ir Ir Ir Ir Ir Ir Ir Ir Ir Ir Ir Ir Ir Ir Ir Ir Ir Ir Ir Ir Ir Ir Ir Ir Ir Ir Ir Ir Ir Ir Ir Ir Ir Ir Ir Ir Ir Ir Ir Ir Ir Ir Ir Ir Ir Ir Ir Ir Ir Ir Th", "lowest_form_A": [[2.73, 1.57, 20.45], [-2.7, 4.69, 20.45], [-0.01, 3.13, 20.45], [-1.8, 3.13, 20.97], [0.91, 1.56, 21.09], [0.91, 4.7, 21.06], [0.01, 6.28, 20.45], [-5.42, 9.4, 20.45], [-2.72, 7.84, 20.45], [-4.52, 7.84, 20.97], [-1.8, 6.27, 21.09], [-1.8, 9.41, 21.06], [5.45, 6.28, 20.45], [0.02, 9.4, 20.45], [2.71, 7.84, 20.45], [0.91, 7.84, 20.97], [3.63, 6.27, 21.09], [3.63, 9.41, 21.06], [0.9, 3.14, 23.01], [2.29, 0.78, 23.01], [4.99, 0.76, 23.01], [-1.8, 3.13, 23.06], [-1.82, 7.85, 23.01], [-0.43, 5.49, 23.01], [2.27, 5.46, 23.01], [-4.52, 7.84, 23.06], [3.62, 7.85, 23.01], [5.01, 5.49, 23.01], [7.7, 5.46, 23.01], [0.91, 7.84, 23.06], [2.92, 1.56, 12.96], [2.71, 4.66, 12.88], [-0.08, 3.3, 12.96], [-1.83, 3.13, 13.63], [0.91, 1.56, 13.4], [0.93, 4.72, 13.63], [0.92, 4.71, 15.48], [-1.82, 3.13, 15.48], [0.91, 1.56, 15.39], [-0.89, 1.56, 16.06], [-0.9, 4.71, 16.06], [1.82, 3.12, 16.06], [1.82, 3.12, 17.94], [-0.89, 1.56, 17.94], [-0.9, 4.7, 17.95], [-2.72, 4.71, 18.56], [0.02, 3.13, 18.56], [2.72, 1.55, 18.56], [0.1, 6.27, 12.9], [-0.09, 9.24, 12.96], [-2.76, 7.91, 12.9], [-4.51, 7.86, 13.63], [-1.8, 6.27, 13.42], [-1.83, 9.41, 13.63], [-1.82, 9.41, 15.48], [-4.52, 7.85, 15.48], [-1.8, 6.27, 15.4], [-3.61, 6.27, 16.06], [-3.63, 9.42, 16.08], [-0.9, 7.83, 16.06], [-0.9, 7.83, 17.95], [-3.61, 6.27, 17.95], [-3.62, 9.41, 17.95], [-5.44, 9.41, 18.56], [-2.7, 7.84, 18.56], [0.0, 6.26, 18.56], [5.48, 6.27, 12.88], [5.4, 9.33, 12.9], [2.7, 7.87, 12.88], [0.92, 7.82, 13.63], [3.63, 6.27, 13.46], [3.65, 9.38, 13.63], [3.64, 9.4, 15.48], [0.92, 7.83, 15.48], [3.63, 6.27, 15.4], [1.83, 6.27, 16.08], [1.81, 9.41, 16.06], [4.54, 7.83, 16.08], [4.54, 7.83, 17.95], [1.83, 6.27, 17.95], [1.82, 9.41, 17.94], [0.0, 9.41, 18.56], [2.74, 7.84, 18.56], [5.44, 6.26, 18.56], [2.26, 2.33, 1.74], [0.91, 4.7, 1.68], [-1.81, 4.71, 1.74], [-0.43, 2.34, 1.74], [3.63, 1.56, 3.93], [2.27, 3.91, 3.92], [-0.45, 3.91, 3.93], [0.91, 1.56, 3.97], [4.99, 0.79, 6.14], [-1.83, 3.14, 6.14], [0.93, 3.13, 6.16], [2.27, 0.76, 6.16], [-1.81, 4.7, 8.36], [-0.47, 2.37, 8.35], [2.3, 2.35, 8.35], [0.92, 4.7, 8.39], [-0.45, 3.95, 10.6], [3.67, 1.55, 10.6], [2.38, 4.14, 10.57], [-0.45, 7.04, 1.74], [-1.81, 9.4, 1.68], [-4.53, 9.42, 1.74], [-3.15, 7.05, 1.74], [0.92, 6.27, 3.93], [-0.44, 8.62, 3.93], [-3.16, 8.63, 3.93], [-1.81, 6.27, 3.95], [2.27, 5.48, 6.15], [-4.5, 7.85, 6.14], [-1.79, 7.84, 6.14], [-0.45, 5.47, 6.14], [-4.5, 9.43, 8.36], [-3.16, 7.05, 8.36], [-0.44, 7.05, 8.36], [-1.81, 9.42, 8.39], [-3.14, 8.56, 10.59], [-1.8, 6.27, 10.59], [0.85, 6.28, 10.58], [-0.48, 8.6, 10.6], [4.98, 7.04, 1.74], [3.63, 9.4, 1.68], [0.91, 9.42, 1.74], [2.28, 7.05, 1.74], [6.36, 6.26, 3.92], [4.99, 8.62, 3.93], [2.28, 8.63, 3.92], [3.63, 6.27, 3.96], [7.7, 5.5, 6.16], [0.91, 7.81, 6.14], [3.63, 7.84, 6.15], [5.0, 5.48, 6.15], [0.91, 9.38, 8.35], [2.28, 7.02, 8.36], [4.96, 7.06, 8.36], [3.62, 9.4, 8.39], [2.42, 8.42, 10.57], [6.11, 6.24, 10.57], [5.03, 8.67, 10.58], [0.92, 1.56, 10.81]], "top_of_the_easiest_route_A": [[2.73, 1.57, 20.45], [-2.7, 4.69, 20.45], [-0.01, 3.13, 20.45], [-1.8, 3.13, 20.97], [0.91, 1.56, 21.09], [0.91, 4.7, 21.06], [0.01, 6.28, 20.45], [-5.42, 9.4, 20.45], [-2.72, 7.84, 20.45], [-4.52, 7.84, 20.97], [-1.8, 6.27, 21.09], [-1.8, 9.41, 21.06], [5.45, 6.28, 20.45], [0.02, 9.4, 20.45], [2.71, 7.84, 20.45], [0.91, 7.84, 20.97], [3.63, 6.27, 21.09], [3.63, 9.41, 21.06], [0.9, 3.14, 23.01], [2.29, 0.78, 23.01], [4.99, 0.76, 23.01], [-1.8, 3.13, 23.06], [-1.82, 7.85, 23.01], [-0.43, 5.49, 23.01], [2.27, 5.46, 23.01], [-4.52, 7.84, 23.06], [3.62, 7.85, 23.01], [5.01, 5.49, 23.01], [7.7, 5.46, 23.01], [0.91, 7.84, 23.06], [2.75, 1.55, 12.9], [2.64, 4.67, 12.98], [-0.02, 3.15, 13.03], [-1.84, 3.12, 13.66], [0.89, 1.53, 13.48], [0.89, 4.7, 13.68], [0.89, 4.7, 15.52], [-1.83, 3.12, 15.5], [0.89, 1.54, 15.42], [-0.91, 1.55, 16.07], [-0.93, 4.7, 16.08], [1.8, 3.11, 16.07], [1.81, 3.12, 17.95], [-0.91, 1.56, 17.95], [-0.92, 4.7, 17.96], [-2.73, 4.71, 18.57], [0.0, 3.13, 18.56], [2.71, 1.55, 18.56], [0.03, 6.23, 12.93], [-0.07, 9.35, 12.86], [-2.79, 7.89, 12.89], [-4.56, 7.84, 13.6], [-1.85, 6.26, 13.46], [-1.84, 9.39, 13.61], [-1.83, 9.4, 15.47], [-4.55, 7.83, 15.46], [-1.84, 6.27, 15.42], [-3.64, 6.27, 16.07], [-3.65, 9.41, 16.06], [-0.92, 7.82, 16.06], [-0.91, 7.83, 17.95], [-3.63, 6.27, 17.95], [-3.64, 9.41, 17.95], [-5.45, 9.41, 18.56], [-2.71, 7.84, 18.56], [-0.01, 6.26, 18.56], [5.46, 6.25, 12.99], [5.38, 9.34, 12.94], [2.65, 7.91, 12.89], [0.86, 7.83, 13.58], [3.59, 6.28, 13.48], [3.6, 9.41, 13.62], [3.61, 9.4, 15.47], [0.88, 7.84, 15.45], [3.6, 6.28, 15.43], [1.8, 6.28, 16.08], [1.79, 9.4, 16.07], [4.51, 7.83, 16.08], [4.52, 7.83, 17.96], [1.81, 6.27, 17.96], [1.8, 9.4, 17.95], [-0.01, 9.41, 18.56], [2.72, 7.84, 18.57], [5.43, 6.26, 18.56], [2.27, 2.34, 1.71], [0.91, 4.7, 1.67], [-1.8, 4.72, 1.74], [-0.43, 2.35, 1.73], [3.64, 1.56, 3.92], [2.3, 3.94, 3.9], [-0.44, 3.92, 3.94], [0.93, 1.54, 3.89], [5.0, 0.79, 6.14], [-1.75, 3.1, 6.3], [1.0, 3.09, 6.04], [2.28, 0.77, 6.11], [-1.98, 4.81, 8.39], [2.37, 2.29, 8.27], [-0.61, 3.99, 10.95], [0.74, 1.73, 10.36], [3.47, 1.6, 10.6], [2.31, 3.95, 10.78], [-0.44, 7.04, 1.73], [-1.8, 9.41, 1.67], [-4.52, 9.42, 1.73], [-3.15, 7.06, 1.74], [0.92, 6.27, 3.93], [-0.44, 8.62, 3.91], [-3.15, 8.65, 3.93], [-1.82, 6.28, 3.93], [2.29, 5.5, 6.15], [-4.48, 7.89, 6.18], [-1.79, 7.84, 6.15], [-0.45, 5.51, 6.11], [-4.51, 9.43, 8.39], [-3.16, 7.17, 8.39], [-0.51, 7.15, 8.35], [-1.14, 10.64, 8.39], [-3.14, 8.68, 10.59], [-1.84, 6.38, 10.56], [0.8, 6.39, 10.69], [-0.53, 8.84, 10.5], [4.99, 7.04, 1.74], [3.64, 9.4, 1.68], [0.91, 9.42, 1.72], [2.29, 7.04, 1.74], [6.37, 6.28, 3.93], [5.0, 8.62, 3.94], [2.29, 8.62, 3.92], [3.66, 6.28, 3.95], [7.77, 5.48, 6.05], [0.92, 7.81, 6.18], [3.65, 7.84, 6.16], [5.07, 5.49, 6.24], [0.99, 9.37, 8.33], [2.24, 7.05, 8.37], [4.86, 7.14, 8.44], [3.59, 9.42, 8.37], [2.26, 8.64, 10.6], [3.52, 6.28, 10.58], [6.19, 6.44, 10.76], [4.95, 8.77, 10.63], [0.64, 4.35, 8.55]]}, "run_times": ["search for forms and paths on the learned potential PET-MAD, 16 runs (107 to 144 atoms): 2 to 3,549 s each on 8 vCPUs (AMD EPYC, Intel Xeon).", "search for forms and paths on the learned potential PET-MAD, 2 runs (143 to 145 atoms): 2,433 to 7,754 s each on 16 vCPUs (AMD EPYC).", "r²SCAN relaxations of forms, paths and saddles in the DFT code, 55 runs (107 to 144 atoms): 309 to 3,181 s each on 8 vCPUs (AMD EPYC, AMD EPYC 9755, Intel Xeon, Intel Xeon 6975P-C).", "r²SCAN single point, with a search for lower electronic states, in the DFT code, 11 runs (143 to 144 atoms): 46 to 59 s each on one H100.", "PBEsol stresses of the perfect crystal, for its lattice, in the DFT code (1 atoms): 5 s on 16 vCPUs (AMD EPYC).", "PBEsol single point, with a search for lower electronic states, in the DFT code, 6 runs (107 to 144 atoms): 23 to 33 s each on one H100.", "RPBE stresses of the perfect crystal, for its lattice, in the DFT code (1 atoms): 5 s on 16 vCPUs (AMD EPYC).", "RPBE single point, with a search for lower electronic states, in the DFT code, 6 runs (107 to 144 atoms): 24 to 30 s each on one H100.", "r²SCAN single point, with a search for lower electronic states, in the DFT code, 2 runs (108 to 144 atoms): 42 to 49 s each on one H200.", "PBEsol single point, with a search for lower electronic states, in the DFT code, 3 runs (108 to 144 atoms): 110 to 323 s each on 16 vCPUs (AMD EPYC, Intel Xeon).", "RPBE single point, with a search for lower electronic states, in the DFT code, 3 runs (108 to 144 atoms): 113 to 300 s each on 16 vCPUs (AMD EPYC, Intel Xeon 6975P-C).", "r²SCAN single point, with a search for lower electronic states, in the DFT code, 5 runs (107 to 108 atoms): 349 to 756 s each on 16 vCPUs (AMD EPYC, Intel Xeon, Intel Xeon 6975P-C)."]}